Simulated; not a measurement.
{"material": "P-4m2 AlGaAs₂(100) [zincblende (110)] on Ama2 Sr₂SnS₄(010)", "family": "junctions of semiconductors and insulators", "design": {"substrate": "Sr2SnS4", "film": "AlGaAs2", "fit": 1}, "method": "One abrupt interface between two stoichiometric slabs in vacuum, at 0 K, with the film strained to the substrate. Indices are on the axes of each space group's standard setting. Each crystal was relaxed beforehand in r²SCAN+rVV10 in VASP. The learned potential PET-MAD ranked its faces and endings, and with D3 chose the arrangement, and but for magnetic metals and some other magnets set the film's thinning and inner displacements and each slab's far face, which DFT holds as they are. r²SCAN+rVV10 in our DFT code (PAW, 480 eV, dipole correction) relaxed up to 6 Å on each side of the interface, and the same atoms of each slab alone, for up to three pairs of endings. The values are those of the pair with the highest work of separation less the cost of its two cuts, which is the potential's less what the bare slabs gain in DFT. Band edges are those of the unstrained bulk crystals in HSE06, plus any spin–orbit shift from r²SCAN in VASP, lined up by the atoms' potentials in each slab's middle, and followed to the interface along any field there.", "check_against_measurements": {"summary": "The valence offsets were compared with published measurements on 103 pairs, whatever face was measured, and the conduction offsets on 40, many of them derived from measured gaps. They were 0.91 and 0.93 eV off (root mean square). Half of the valence offsets were within 0.38 eV, but 19 missed by over 1 eV, and the worst by 3.9 eV. Sorted afterwards, those with a face that is said to be made neutral by a partly filled plane, or with a warning of a field, did no better than predicting no change, and those with a gap of over 6 eV were about 1.2 eV off. The work and the dipole are unchecked. About a fifth of the library was added after this comparison: most of its magnets, ordered alloys and semimetals, every crystal of over 24 atoms, and those with Pr, Nd or a noble gas.", "properties": {"valence offset": {"bar": "missed, with a mean error in a change of 0.92 eV, against a bar of 0.35 and 1.76 for predicting no change", "least_change_taken_as_resolved": "0.95 eV"}, "conduction offset": {"bar": "missed, with a mean error in a change of 0.70 eV, against a bar of 0.35 and 1.42 for predicting no change", "least_change_taken_as_resolved": "0.95 eV"}}}, "warnings": ["Under this face, AlGaAs₂'s ordered cell has planes with unlike shares of Ga and Al, where a random alloy's are alike. So its bare levels and the values belong to this ordering and ending, and needn't be the alloy's.", "AlGaAs₂ is a small ordered cell, which stands for a crystal whose mixed atoms are usually disordered. Its gap and band edges may differ from a random one's by a few tenths of an eV.", "Nothing tests how far the two crystals would react in time, or whether this interface could be grown. Other faces, endings or oxygen contents can give very different values."], "caution": "Some of these results are doubtful; see the notes after them.", "substrate": {"formula": "Sr2SnS4", "space_group": "Ama2", "lattice_lengths_A": [9.994, 10.327, 7.275], "face": "(010)", "cells_in_the_ending": 1, "outer_planes_before_relaxing": "Sr, S₂ at 0.7 Å, Sr at 2.0 Å, SnS₂ at 2.3 Å (the cut goes through a plane of Sr₂, and leaves it partly filled, with Sr)", "on_the_relaxed_bare_face": "each element's outermost atom lies at a depth of 0.0 Å for Sr, 0.1 Å for S and 1.7 Å for Sn", "hse06_gap_eV": 3.59, "r2scan_rvv10_gap_without_spin_orbit_coupling_eV": 3.03, "spin_orbit_coupling_included": true, "bare_ionisation_energy_eV": 5.41, "bare_electron_affinity_eV": 1.83}, "film": {"formula": "AlGaAs2", "space_group": "P-4m2", "lattice_lengths_A": [3.996, 3.996, 5.672], "face": "(100)", "cells_in_the_ending": 1, "outer_planes_before_relaxing": "AlAs, GaAs at 2.0 Å", "on_the_relaxed_bare_face": "each element's outermost atom lies at a depth of 0.0 Å for As, 0.6 Å for Al and 2.1 Å for Ga", "note": "The lattice lengths are the unstrained crystal's, and the bare levels the strained film's.", "hse06_gap_eV": 1.75, "r2scan_rvv10_gap_without_spin_orbit_coupling_eV": 1.46, "spin_orbit_coupling_included": true, "bare_ionisation_energy_eV": 5.53, "bare_electron_affinity_eV": 3.78}, "fit": "3 cells of AlGaAs₂(100) on 1 of Sr₂SnS₄(010), with [011] along [001], in 72.7 Å² and 128 atoms; the film is strained by +4.9% and +2.0% in the plane and −1.8% along its normal", "values": {"valence_offset_eV": 2.13, "conduction_offset_eV": 0.29, "work_of_separation_J_per_m2": 0.9, "shortest_distance_across_A": 2.37, "interface_dipole_eV": 2.24, "alignment": "staggered (type II), with the lower conduction edge in Sr₂SnS₄ and the higher valence edge in AlGaAs₂"}, "standard_errors": {}, "definitions": {"valence_offset_eV": "The film's valence edge less the substrate's.", "conduction_offset_eV": "The film's conduction edge less the substrate's.", "work_of_separation_J_per_m2": "The energy to part the interface into two relaxed slabs, with the film still strained.", "shortest_distance_across_A": "The shortest distance between an atom of the substrate and one of the film.", "interface_dipole_eV": "How far joining raises the film's levels against the substrate's, from where a common vacuum level puts them."}, "search": ["the learned potential PET-MAD, with D3's dispersion, relaxed 64 placings of 2 pairs of endings, and has a work of separation of 0.90 J/m² for this one", "Sr₂SnS₄ ends, before relaxing and in one cell of its face, in Sr, S₂ at 0.7 Å, Sr at 2.0 Å, SnS₂ at 2.3 Å (the cut goes through a plane of Sr₂, and leaves it partly filled, with Sr)", "AlGaAs₂ ends, before relaxing and in one cell of its face, in AlAs, GaAs at 2.0 Å", "AlGaAs₂'s indices are on its ordered cell's axes, and its (100) is the (110) face of its parent zincblende"], "other_endings": ["in the same DFT with AlGaAs₂ ending in GaAs, AlAs at 2.0 Å, which ranks 0.18 J/m² behind: valence offset +1.24 eV, conduction offset −0.60 eV, dipole +1.46 eV and work of separation 0.72 J/m², with a bare ionisation energy of 5.63 eV for AlGaAs₂ and Ga–S nearest across (its joined cell's furthest atom, of Ga, moved 0.62 Å)"], "bonding": "shortest distance across 2.37 Å (Al–S, the film's atom first); contacts within 1.17 times their covalent radii and 0.7 Å of both atoms' shortest: Al–S 4.1 per nm² at 2.37–2.50 Å, As–Sr 4.1 per nm² at 3.00–3.35 Å, Ga–Sr 1.4 per nm² at 3.58 Å", "structure": {"cell_A": [[7.275, 0.0, 0.0], [0.0, 9.994, 0.0], [0.0, 0.0, 56.0]], "symbols": "Sr S S Sr Sn S S S S Sn Sr S S Sr Sr S S Sr Sn S S S S Sn Sr S S Sr Sr S S Sr Sn S S S S Sn Sr S S Sr Sr S S Sr Sn S S S S Sn Sr S S Sr Ga As Al As Ga As Al As Ga As Al As Ga As Al As Ga As Al As Ga As Al As Ga As Al As Ga As Al As Ga As Al As Ga As Al As Ga As Al As Ga As Al As Ga As Al As Ga As Al As Ga As Al As Ga As Al As Ga As Al As Ga As Al As", "substrate_atoms": 56, "positions_from_the_learned_potential_A": [[0.21, 0.11, 6.6], [5.87, 2.49, 6.71], [1.17, 7.4, 6.64], [3.7, 7.24, 8.12], [4.1, 2.5, 8.29], [2.45, 0.71, 8.31], [2.7, 4.45, 8.35], [5.86, 9.2, 8.76], [5.97, 5.47, 9.06], [0.11, 7.33, 8.82], [0.35, 2.99, 9.23], [5.09, 2.35, 10.5], [1.84, 7.45, 10.5], [3.58, 9.96, 11.16], [3.78, 4.91, 11.24], [1.9, 2.5, 11.81], [4.98, 7.5, 11.9], [0.28, 7.5, 13.14], [0.2, 2.5, 13.48], [6.07, 0.55, 13.51], [6.07, 4.45, 13.51], [2.44, 9.45, 14.0], [2.44, 5.55, 14.0], [3.83, 7.5, 14.04], [3.92, 2.5, 14.37], [1.34, 2.5, 15.62], [5.54, 7.5, 15.71], [7.27, 0.0, 16.34], [7.27, 5.0, 16.34], [5.54, 2.5, 16.97], [1.34, 7.5, 17.06], [3.92, 7.5, 18.31], [3.83, 2.5, 18.65], [2.44, 0.55, 18.68], [2.44, 4.45, 18.68], [6.07, 9.45, 19.17], [6.07, 5.55, 19.17], [0.2, 7.5, 19.2], [0.28, 2.5, 19.54], [4.98, 2.5, 20.78], [1.9, 7.5, 20.87], [3.84, 9.91, 21.34], [3.6, 4.94, 21.47], [1.89, 2.22, 22.2], [4.94, 7.38, 22.42], [0.28, 7.9, 23.58], [0.03, 2.24, 23.72], [5.87, 0.36, 23.66], [5.95, 4.2, 23.74], [2.62, 9.23, 25.2], [2.18, 5.52, 24.06], [3.8, 7.21, 24.54], [3.83, 2.27, 24.73], [1.19, 2.3, 25.89], [5.54, 7.0, 26.15], [0.23, 4.92, 26.23], [5.66, 8.74, 48.73], [3.5, 9.72, 49.4], [2.37, 8.97, 47.34], [7.27, 9.82, 47.25], [6.0, 8.96, 45.28], [3.59, 9.79, 45.31], [2.36, 8.98, 43.33], [7.25, 9.82, 43.33], [6.01, 8.97, 41.37], [3.61, 9.79, 41.37], [2.36, 8.98, 39.41], [7.25, 9.82, 39.41], [6.01, 8.97, 37.44], [3.61, 9.79, 37.44], [2.36, 8.98, 35.48], [7.25, 9.82, 35.48], [6.01, 8.97, 33.52], [3.61, 9.79, 33.52], [2.37, 9.01, 31.49], [7.24, 9.8, 31.55], [6.0, 8.94, 29.57], [3.61, 9.81, 29.45], [2.13, 8.9, 27.61], [7.07, 9.62, 27.54], [0.81, 5.4, 48.73], [5.93, 6.39, 49.4], [4.8, 5.64, 47.34], [2.42, 6.49, 47.25], [1.15, 5.63, 45.28], [6.02, 6.46, 45.31], [4.78, 5.64, 43.33], [2.4, 6.49, 43.33], [1.16, 5.63, 41.37], [6.04, 6.46, 41.37], [4.78, 5.64, 39.41], [2.4, 6.49, 39.41], [1.16, 5.63, 37.44], [6.04, 6.46, 37.44], [4.78, 5.64, 35.48], [2.4, 6.49, 35.48], [1.16, 5.63, 33.52], [6.04, 6.46, 33.52], [4.78, 5.59, 31.59], [2.42, 6.5, 31.61], [1.16, 5.63, 29.7], [6.05, 6.45, 29.69], [4.61, 5.66, 27.87], [2.33, 6.46, 27.75], [3.23, 2.07, 48.73], [1.08, 3.06, 49.4], [7.22, 2.31, 47.34], [4.84, 3.16, 47.25], [3.57, 2.3, 45.28], [1.17, 3.13, 45.31], [7.21, 2.31, 43.33], [4.83, 3.16, 43.33], [3.58, 2.3, 41.37], [1.19, 3.13, 41.37], [7.21, 2.31, 39.41], [4.83, 3.16, 39.41], [3.58, 2.3, 37.44], [1.19, 3.13, 37.44], [7.21, 2.31, 35.48], [4.83, 3.16, 35.48], [3.58, 2.3, 33.52], [1.19, 3.13, 33.52], [7.24, 2.29, 31.53], [4.84, 3.12, 31.55], [3.66, 2.32, 29.51], [1.24, 3.12, 29.56], [7.13, 1.99, 27.82], [4.9, 3.18, 27.51]], "relaxed_positions_A": [[0.21, 0.11, 6.6], [5.87, 2.49, 6.71], [1.17, 7.4, 6.64], [3.7, 7.24, 8.12], [4.1, 2.5, 8.29], [2.45, 0.71, 8.31], [2.7, 4.45, 8.35], [5.86, 9.2, 8.76], [5.97, 5.47, 9.06], [0.11, 7.33, 8.82], [0.35, 2.99, 9.23], [5.09, 2.35, 10.5], [1.84, 7.45, 10.5], [3.58, 9.96, 11.16], [3.78, 4.91, 11.24], [1.9, 2.5, 11.81], [4.98, 7.5, 11.9], [0.28, 7.5, 13.14], [0.2, 2.5, 13.48], [6.07, 0.55, 13.51], [6.07, 4.45, 13.51], [2.44, 9.45, 14.0], [2.44, 5.55, 14.0], [3.83, 7.5, 14.04], [3.92, 2.5, 14.37], [1.34, 2.5, 15.62], [5.54, 7.5, 15.71], [7.27, 0.0, 16.34], [7.27, 5.0, 16.34], [5.54, 2.5, 16.97], [1.34, 7.5, 17.06], [3.92, 7.5, 18.31], [3.83, 2.5, 18.65], [2.44, 0.55, 18.68], [2.44, 4.45, 18.68], [6.07, 9.45, 19.17], [6.07, 5.55, 19.17], [0.2, 7.5, 19.2], [0.28, 2.5, 19.54], [4.98, 2.5, 20.78], [1.9, 7.5, 20.87], [3.79, 9.92, 21.39], [3.59, 4.94, 21.5], [1.89, 2.25, 22.19], [4.91, 7.4, 22.44], [0.22, 7.88, 23.7], [0.03, 2.28, 23.72], [5.88, 0.39, 23.62], [5.95, 4.23, 23.75], [2.61, 9.24, 25.18], [2.16, 5.5, 24.08], [3.78, 7.19, 24.57], [3.84, 2.27, 24.75], [1.18, 2.28, 25.88], [5.55, 7.0, 26.15], [0.25, 4.9, 26.32], [5.68, 8.73, 48.73], [3.52, 9.72, 49.4], [2.39, 8.97, 47.33], [7.29, 9.81, 47.25], [6.02, 8.96, 45.27], [3.61, 9.78, 45.3], [2.38, 8.97, 43.33], [7.27, 9.81, 43.33], [6.03, 8.96, 41.36], [3.63, 9.79, 41.36], [2.38, 8.97, 39.4], [7.27, 9.81, 39.4], [6.03, 8.96, 37.44], [3.63, 9.79, 37.44], [2.38, 8.97, 35.48], [7.27, 9.81, 35.48], [6.03, 8.96, 33.51], [3.63, 9.79, 33.51], [2.39, 9.0, 31.48], [7.25, 9.79, 31.54], [6.02, 8.93, 29.57], [3.63, 9.81, 29.45], [2.15, 8.92, 27.62], [7.08, 9.61, 27.52], [0.83, 5.4, 48.73], [5.95, 6.38, 49.4], [4.82, 5.64, 47.33], [2.44, 6.48, 47.25], [1.17, 5.62, 45.27], [6.03, 6.45, 45.3], [4.8, 5.64, 43.33], [2.42, 6.48, 43.33], [1.18, 5.63, 41.36], [6.05, 6.46, 41.36], [4.8, 5.64, 39.4], [2.42, 6.48, 39.4], [1.18, 5.63, 37.44], [6.05, 6.46, 37.44], [4.8, 5.64, 35.48], [2.42, 6.48, 35.48], [1.18, 5.63, 33.51], [6.05, 6.46, 33.51], [4.8, 5.59, 31.59], [2.44, 6.49, 31.6], [1.19, 5.64, 29.69], [6.07, 6.45, 29.68], [4.62, 5.66, 27.87], [2.36, 6.49, 27.73], [3.25, 2.07, 48.73], [1.1, 3.05, 49.4], [7.24, 2.3, 47.33], [4.86, 3.15, 47.25], [3.59, 2.29, 45.27], [1.18, 3.12, 45.3], [7.23, 2.3, 43.33], [4.85, 3.15, 43.33], [3.6, 2.29, 41.36], [1.2, 3.12, 41.36], [7.23, 2.3, 39.4], [4.85, 3.15, 39.4], [3.6, 2.29, 37.44], [1.2, 3.12, 37.44], [7.23, 2.3, 35.48], [4.85, 3.15, 35.48], [3.6, 2.29, 33.51], [1.2, 3.12, 33.51], [7.25, 2.29, 31.53], [4.85, 3.11, 31.53], [3.66, 2.31, 29.51], [1.24, 3.14, 29.54], [7.12, 1.98, 27.83], [4.91, 3.18, 27.52]], "largest_force_eV_per_A": 0.042}, "notes_on_the_results": {"warnings": ["Sr₂SnS₄'s bare levels, and so the dipole, are those of its partly filled plane, and may be far from a real surface's. So may the line-up, where the crystals hardly bond."]}, "run_times": ["structure search with the learned potential PET-MAD and D3 (128 atoms): 300 s on 16 vCPUs (AMD EPYC).", "r²SCAN+rVV10 potentials and edges of a bulk crystal in our DFT code, 2 runs (4 to 14 atoms): 7 to 10 s each on 16 vCPUs (AMD EPYC, Intel Xeon).", "HSE06 band edges of a bulk crystal in our DFT code, 2 runs (4 to 14 atoms): 9 to 14 s each on 16 vCPUs (AMD EPYC).", "r²SCAN+rVV10 relaxation of a slab in our DFT code, 5 runs (56 to 128 atoms): 25 to 226 s each on 16 vCPUs (AMD EPYC, Intel Xeon).", "r²SCAN+rVV10 single point of a slab in our DFT code, 5 runs (56 to 128 atoms): 32 to 263 s each on 16 vCPUs (AMD EPYC, Intel Xeon)."]}